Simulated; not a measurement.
{"series": "Adsorption of the compounds SiX4 on bare anatase TiO₂(101), beyond DFT", "what_changes": "the ligands", "about": "These values are gathered from the members' own records, and the series may have further members that aren't given here. A pair of members is compared in the methods that have both. The methods disagree on it if two put it in opposite orders, each by more than any stated margin, and it's otherwise too close to tell if one is within that margin. Signs are counted likewise. A percentage is null where the mean size is within the margin. Agreement between methods doesn't show that they're right.", "quantities": [{"quantity": "adsorption energy, in eV", "methods_and_checks": ["Plane-wave PAW DFT, with one adsorbate in a periodic slab's cell. A learned potential proposed the poses, r²SCAN+rVV10 relaxed the best, and the other functionals took its lowest structure, which they relaxed again on metals and left as it was elsewhere, so another form may be lower in them. Each value is for the lowest structure found in which the adsorbate stays whole, counted from the clean slab and the free adsorbate, and is negative for binding. A member that reacted in every start, or in effect in its lowest structure, is missing. Reactions weren't searched for and no barrier was calculated, so a member with no remark on a lower product may be only metastable too. Members can also differ in their cell, as each one's coverage shows, and unlike surfaces in their slab's thickness and in how fully they're ended. The methods beyond DFT are single points on r²SCAN+rVV10's structures. The RPA takes the whole slab and PBEsol's orbitals, and rSE adds renormalised single excitations. A CCSD(T)-corrected value is RPA+rSE's on the slab, or failing that r²SCAN+rVV10's, plus CCSD(T)'s difference from it on a capped cluster."], "members": [{"member": "SiH4", "note": "0.9 per nm²; H partly bonded to the surface's Ti at 2.25 Å; in r²SCAN+rVV10 its class is unchecked against measurements; in RPA+rSE its class is unchecked against measurements", "RPA+rSE": -0.38, "RPA": -0.26, "r²SCAN+rVV10": -0.34, "rev-vdW-DF2": -0.28, "RPBE-D3": -0.3, "HSE06-D3": -0.43, "ωB97M-V": -0.35}, {"member": "SiCl4", "note": "0.9 per nm²; Cl partly bonded to the surface's Ti at 3.03 Å; the search also met a lower product of a reaction, at -1.64 eV in r²SCAN+rVV10; in r²SCAN+rVV10 its class is unchecked against measurements; in RPA+rSE its class is unchecked against measurements", "RPA+rSE": -0.73, "RPA": -0.51, "r²SCAN+rVV10": -0.66, "rev-vdW-DF2": -0.51, "RPBE-D3": -0.52, "HSE06-D3": -0.81, "ωB97M-V": -0.71}], "agreement": {"margin": 0.05, "all methods": {"on_each_member's_sign": {"agree": 2, "disagree": 0}, "on_each_pair's_order": {"agree": 1, "disagree": 0}}, "RPA against RPA+rSE": {"on_each_member's_sign": {"agree": 2, "disagree": 0}, "on_each_pair's_order": {"agree": 1, "disagree": 0}, "mean_difference": 0.17, "mean_absolute_difference_as_percent_of_the_mean_size": 30.6, "mean_absolute_difference_in_changes_between_members_as_percent_of_their_mean_size": 28.6}, "r²SCAN+rVV10 against RPA+rSE": {"on_each_member's_sign": {"agree": 2, "disagree": 0}, "on_each_pair's_order": {"agree": 1, "disagree": 0}, "mean_difference": 0.055, "mean_absolute_difference_as_percent_of_the_mean_size": 9.9, "mean_absolute_difference_in_changes_between_members_as_percent_of_their_mean_size": 8.6}, "rev-vdW-DF2 against RPA+rSE": {"on_each_member's_sign": {"agree": 2, "disagree": 0}, "on_each_pair's_order": {"agree": 1, "disagree": 0}, "mean_difference": 0.16, "mean_absolute_difference_as_percent_of_the_mean_size": 28.8, "mean_absolute_difference_in_changes_between_members_as_percent_of_their_mean_size": 34.3}, "RPBE-D3 against RPA+rSE": {"on_each_member's_sign": {"agree": 2, "disagree": 0}, "on_each_pair's_order": {"agree": 1, "disagree": 0}, "mean_difference": 0.145, "mean_absolute_difference_as_percent_of_the_mean_size": 26.1, "mean_absolute_difference_in_changes_between_members_as_percent_of_their_mean_size": 37.1}, "HSE06-D3 against RPA+rSE": {"on_each_member's_sign": {"agree": 2, "disagree": 0}, "on_each_pair's_order": {"agree": 1, "disagree": 0}, "mean_difference": -0.065, "mean_absolute_difference_as_percent_of_the_mean_size": 11.7, "mean_absolute_difference_in_changes_between_members_as_percent_of_their_mean_size": 8.6}, "ωB97M-V against RPA+rSE": {"on_each_member's_sign": {"agree": 2, "disagree": 0}, "on_each_pair's_order": {"agree": 1, "disagree": 0}, "mean_difference": 0.025, "mean_absolute_difference_as_percent_of_the_mean_size": 4.5, "mean_absolute_difference_in_changes_between_members_as_percent_of_their_mean_size": 2.9}}}]}